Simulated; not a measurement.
{"reaction": "Co(EtCp)2 + AlCl3 → Co(EtCp)Cl + Al(EtCp)Cl2", "what": "Exchange of ligands in the gas: EtCp on Co changes places with Cl on the Al of AlCl3.", "abbreviations": {"EtCp": "ethylcyclopentadienyl, C7H9"}, "about": "One reaction of two uncharged molecules in the gas. The first is a precursor for atomic layer or chemical vapour deposition, a fragment of one or the product of its earlier exchanges, and the other a co-reactant, etchant, by-product or radical that it may meet. Such reactions run where doses overlap, and are only analogues of those on a surface. The reaction was listed by rule, so the same pair may react faster in another way, and its molecules may never have been made. Each is taken as a monomer, though some, such as BH3 and many of Al's, dimerise. Formulas show which atoms are joined, and no multiple bonds.", "method": {"program": "PySCF 2.15.1, in Gaussian basis sets with density fitting. Elements beyond Kr have scalar-relativistic core potentials, and lighter ones no relativity.", "search": "The learned potential OrbMol-v2 searched each molecule's shapes, conformers and spins. It sought the path from random guesses with the bonds half made, and by drawing the free molecules together, and followed each saddle down on both sides. Isomers of one complex are taken to interconvert freely.", "structures": "The lowest few forms of each molecule and the lowest path's saddles were relaxed in ωB97X-D3(BJ), in def2-TZVP with def2-SVP on C and H. So were that path's intermediates, and the reactants' complex and the deepest one where the potential binds them by over 34 kJ/mol, in one whole spin. That functional also gave the harmonic vibrations (by finite differences), the dipoles, the Mayer bond orders and the Hirshfeld charges, whose free atoms are spherical, spin-restricted Hartree–Fock ones.", "energies": "Single points on those structures in def2-TZVPD, with no counterpoise correction. ωB97M-V is the main method, and each molecule has the spin that is lowest in it. Open shells are unrestricted, and so is a singlet saddle, pair's complex or molecule with a partly filled d shell, where ωB97X-D3(BJ) finds that lower. Those states were tested for stability only in that functional, from which the others start. The d⁰ molecules of Cr, Ru and Os were tested too, unless a doubt says otherwise, but are taken as open shells only where all four functionals prefer that by 8 kJ/mol or more, since exact exchange favours it. Other singlet molecules are restricted and untested. r²SCAN has no exact exchange, and usually puts barriers too low. Spin–orbit coupling is left out, but for the levels of free O, OH and halogen atoms, which are from separate first-order PBE0 runs in our DFT code.", "thermal_terms": "Ideal gases at 1 bar, of rigid rotors with unscaled harmonic vibrations, each in one conformer. The entropy of modes under about 100 cm⁻¹ is damped by Grimme's formula. All the methods share these terms.", "rates": "Transition-state theory from the free reactants over each saddle, with Eckart's tunnelling. That is in series with their meeting, as hard spheres 5 Å across, and with the products' parting, by detailed balance with such a meeting (or for a single product, with its falling apart at kT/h). They're forward rates, in the limit of high pressure, with any complex in a steady state. An error of 10 kJ/mol changes one eightfold at 300 °C. The shared entropies' error can be tenfold too, and isn't in the spread."}, "known_errors": ["Against measurements on small molecules, ωB97M-V missed three of our five marks. Its reaction enthalpies are off by 7 kJ/mol on average (8%) in 27 cases with no transition metal, which passed, and by 20 (24%) in 14 with one, which missed. Its 16 rates of abstraction are off threefold on average, which passed. Its 12 other rates are off twentyfold, and their changes between like cases by 106%, which missed. The worst are its only two of transition metals: Ti(NMe2)4 with NH3 is ten million times too slow, for no known reason, and Fe(CO)4 with H2, which changes spin, 20,000 times too fast. Its 20 activation energies are off by 7 kJ/mol (42%), which missed. In that order CCSD(T), which lacks that Ti case, is off by 6%, 16%, elevenfold, eightfold and 21%. Four more cases have no calculated rate. Nearly all the rates are of silanes and germanes, and none is of Mo, W, Ru, Rh or Ir, nor of an exchange between centres, a silylation, an addition to an oxo or a transfer of O.", "In 47 random cases with a rate, most of them small, a separate search from other random starts gave one over ten times higher in 1 (2%), by 300,000 times, and over ten times lower in 2.", "DFT refines only the potential's lowest saddle for a stage, unless that fails. "], "molecules": {"Co(EtCp)2": {"spin": "doublet", "other_spins_over_it_kJ_mol": {"quartet": {"ωB97M-V": 13.8, "PW6B95-D3(BJ)": 22.4, "PBE0-D3(BJ)": 17.1, "r²SCAN-D4": 60.4}}, "reacting_bonds": ["Co–C 2.08 Å, order 0.49; summed over that group's 5 donor atoms, 2.16"], "charges_e": ["Co +0.11"], "dipole_D": 0.55, "symmetry_number": 2}, "AlCl3": {"spin": "singlet", "reacting_bonds": ["Al–Cl 2.07 Å, order 1.27"], "charges_e": ["Al +0.54"], "dipole_D": 0.0, "symmetry_number": 6}, "Co(EtCp)Cl": {"spin": "quartet", "reacting_bonds": ["Co–Cl 2.13 Å, order 1.01"], "charges_e": ["Co +0.31"], "dipole_D": 3.8, "symmetry_number": 1}, "Al(EtCp)Cl2": {"spin": "singlet", "reacting_bonds": ["Al–C 2.18 Å, order 0.49; summed over that group's 5 donor atoms, 2.16"], "charges_e": ["Al +0.45"], "dipole_D": 4.37, "symmetry_number": 1}}, "reaction_enthalpy_at_298_K_kJ_mol": {"ωB97M-V": 45.5, "PW6B95-D3(BJ)": 47.1, "PBE0-D3(BJ)": 38.2, "r²SCAN-D4": 93.3, "range": "55.1 kJ/mol, 98% of their mean size", "signs": "agree"}, "of_which_zero_point_kJ_mol": -0.4, "reaction_entropy_at_298_K_J_mol_K": 56.4, "ωB97M-V_reaction_free_energy_at_1_bar_kJ_mol": {"100 °C": 25.3, "200 °C": 20.9, "300 °C": 16.9, "400 °C": 13.0}, "paths": [{"whole_spin": "doublet", "tries": 248, "path": "The lowest found. A lower one may exist.", "stages": [{"imaginary_mode_cm-1": "100i", "enthalpy_over_the_free_reactants_at_298_K_kJ_mol": {"ωB97M-V": -20.1, "PW6B95-D3(BJ)": -24.2, "PBE0-D3(BJ)": -27.2, "r²SCAN-D4": -26.1, "range": "7.1 kJ/mol, 29% of their mean size", "signs": "agree"}, "of_which_zero_point_kJ_mol": 3.3, "entropy_at_298_K_J_mol_K": -185.2, "parting": ["Co–C 2.04 Å, order 0.48; summed over that group's 5 donor atoms, 1.46", "Al–Cl 2.16 Å, order 0.95"], "forming": ["Co–Cl 2.93 Å, order 0.18", "Al–C 2.05 Å, order 0.69; summed over that group's 5 donor atoms, 0.75"], "charge_on_the_first_reactants_atoms_e": 0.33, "spin_on_them": 0.98, "structure_Å": "Co 0.00 0.00 0.00; C 1.14 -3.15 -1.35; H 0.88 -3.71 -0.44; H 1.66 -3.85 -2.03; H 1.86 -2.36 -1.08; C -0.09 -2.55 -2.02; H -0.79 -3.35 -2.31; H 0.20 -2.04 -2.95; C -0.84 -1.58 -1.15; C -1.41 -0.33 -1.58; H -1.31 0.11 -2.57; C -2.01 0.29 -0.47; H -2.48 1.27 -0.46; C -1.86 -0.61 0.66; H -2.22 -0.42 1.67; C -1.19 -1.77 0.22; H -0.91 -2.62 0.84; C 4.54 -0.71 0.12; H 5.55 -0.72 -0.32; H 3.92 -1.39 -0.47; H 4.62 -1.10 1.14; C 3.97 0.71 0.09; H 3.99 1.11 -0.94; H 4.61 1.39 0.68; C 2.58 0.84 0.64; C 1.72 2.01 0.43; H 2.17 3.00 0.60; C 0.48 1.71 1.20; H -0.32 2.42 1.36; C 0.66 0.49 1.87; H 0.00 0.07 2.64; C 1.92 -0.09 1.44; H 2.30 -1.05 1.75; Al 1.45 2.34 -1.57; Cl -0.46 3.22 -1.90; Cl 1.59 0.36 -2.43; Cl 3.06 3.55 -2.23"}, {"no_saddle_in_DFT": "On the potential the free products can fall together into an intermediate with both the old and the new bonds with no barrier. ωB97X-D3(BJ) single points at 19 places on that approach, from +65 to -105 kJ/mol over those molecules in their lowest spins, rise by 9 kJ/mol, so there may be a barrier of up to about that, but a search from their top found no saddle of this reaction."}], "lowest_complexes_found": [{"what": "the reactants' complex", "enthalpy_over_the_free_reactants_at_298_K_kJ_mol": {"ωB97M-V": -97.1, "PW6B95-D3(BJ)": -97.7, "PBE0-D3(BJ)": -104.6, "r²SCAN-D4": -105.8, "range": "8.7 kJ/mol, 9% of their mean size", "signs": "agree"}, "entropy_at_298_K_J_mol_K": -177.5, "parting": ["Co–C 2.06 Å, order 0.50; summed over that group's 5 donor atoms, 2.06", "Al–Cl 2.11 Å, order 1.14"], "forming": ["Co–Cl 4.98 Å, order 0.00", "Al–C 2.13 Å, order 0.51; summed over that group's 5 donor atoms, 0.60"], "charge_on_the_first_reactants_atoms_e": 0.39, "spin_on_them": 0.96}, {"what": "an intermediate with both the old and the new bonds", "enthalpy_over_the_free_reactants_at_298_K_kJ_mol": {"ωB97M-V": -56.3, "PW6B95-D3(BJ)": -52.7, "PBE0-D3(BJ)": -61.9, "r²SCAN-D4": -52.0, "range": "9.9 kJ/mol, 18% of their mean size", "signs": "agree"}, "entropy_at_298_K_J_mol_K": -177.3, "parting": ["Co–C 2.21 Å, order 0.41; summed over that group's 5 donor atoms, 0.87", "Al–Cl 2.21 Å, order 0.75"], "forming": ["Co–Cl 2.26 Å, order 0.55", "Al–C 2.02 Å, order 0.71; summed over that group's 5 donor atoms, 0.91"], "charge_on_the_first_reactants_atoms_e": 0.21, "spin_on_them": 0.99}]}, {"whole_spin": "quartet", "tries": 100, "path": "The lowest found. A lower one may exist.", "stages": [{"no_barrier": "On the potential the free reactants can fall together into an intermediate with both the old and the new bonds with no barrier. ωB97X-D3(BJ) single points at 25 places on that approach, from +17 to -92 kJ/mol over those molecules in their lowest spins, show none over 4 kJ/mol, though one between two of them wouldn't show, and that functional and basis tend to bind more than ωB97M-V does."}, {"no_barrier": "On the potential the free products can fall together into an intermediate with both the old and the new bonds with no barrier. ωB97X-D3(BJ) single points at 23 places on that approach, from +6 to -138 kJ/mol over those molecules in their lowest spins, show none over 4 kJ/mol, though one between two of them wouldn't show, and that functional and basis tend to bind more than ωB97M-V does."}]}], "rates": {"whole_spin": "quartet", "no_saddle": "The methods enter only by the reaction's free energy, so their agreement says nothing of the rate's error.", "°C": [100, 200, 300, 400], "log10_rate_constant_cm3_per_molecule_and_s": {"ωB97M-V": [-13.2, -11.9, -11.1, -10.6], "PW6B95-D3(BJ)": [-13.4, -12.1, -11.2, -10.7], "PBE0-D3(BJ)": [-12.2, -11.1, -10.5, -10.1], "r²SCAN-D4": [-19.9, -17.2, -15.4, -14.2], "range": [7.7, 6.1, 4.9, 4.1]}, "ωB97M-V_log10_chance_per_collision": [-3.6, -2.3, -1.6, -1.1], "ωB97M-V_limited_at_300_°C_by": "the products' parting, so this is only a ceiling, and the need to line up can make the real rate far lower"}, "doubts": ["Some of these results are doubtful; see the notes after them."], "notes_on_the_results": {"doubts": ["A stage of the doublet path has no saddle in DFT, and its rate takes that stage to be no bottleneck.", "The rate is the quartet path's, which the reactants in their lowest spins can reach only by a change of spin. That crossing wasn't calculated, and can make it far slower.", "The doublet path, which the reactants enter with no crossing, gives a log10 rate constant of -14.3 at 300 °C in ωB97M-V, which is what would remain if they never crossed on the way in."]}, "run_times": ["search over shapes, conformers and spins, with the learned potential OrbMol-v2 (33 atoms): 531 s on 16 vCPUs (AMD EPYC).", "ωB97X-D3(BJ) relaxations and vibrations, and single points in four functionals, in PySCF (33 atoms): 18,041 s on 16 vCPUs (AMD EPYC).", "search over shapes, conformers and spins, with the learned potential OrbMol-v2, 3 runs (4 to 19 atoms): 13 to 144 s each on 4 vCPUs (AMD EPYC, Intel Xeon).", "ωB97X-D3(BJ) relaxations and vibrations, and single points in four functionals, in PySCF (4 atoms): 68 s on 4 vCPUs (AMD EPYC).", "ωB97X-D3(BJ) relaxations and vibrations, and single points in four functionals, in PySCF, 2 runs (18 to 19 atoms): 1,912 to 6,237 s each on 8 vCPUs (AMD EPYC).", "search for a reaction's path, with the learned potential OrbMol-v2, 3 runs (37 atoms): 2,045 to 3,263 s each on 16 vCPUs (AMD EPYC).", "ωB97X-D3(BJ) saddle search and vibrations, and single points in four functionals, in PySCF (37 atoms): 18,874 s on 32 vCPUs (AMD EPYC).", "ωB97X-D3(BJ) single points along a path, and a saddle search from its top, in PySCF (37 atoms): 49,035 s on 32 vCPUs (AMD EPYC).", "a repeat in ωB97X-V in PySCF, with no result as it passed its time limit: 60,004 s on 32 vCPUs (AMD EPYC).", "a repeat in ωB97X-V in PySCF, with no result as it passed its time limit: 60,004 s on 60 vCPUs (AMD EPYC).", "ωB97X-D3(BJ) relaxation of a complex, its vibrations, and single points in four functionals, in PySCF, 2 runs (37 atoms): 18,225 to 20,413 s each on 32 vCPUs (AMD EPYC).", "ωB97X-D3(BJ) single points along a path, in PySCF, 2 runs (37 atoms): 11,974 to 15,720 s each on 32 vCPUs (AMD EPYC)."]}